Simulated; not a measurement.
{"series": "Adsorption of the carboxylic acids, RCOOH, on β-Si₃N₄(0001) with 6.0 F and 6.0 NH per nm²", "what_changes": "the group R", "about": "These values are gathered from the members' own records, and the series may have further members that aren't given here. A pair of members is compared in the methods that have both. The methods disagree on it if two put it in opposite orders, each by more than any stated margin, and it's otherwise too close to tell if one is within that margin. Signs are counted likewise. A percentage is null where the mean size is within the margin. Agreement between methods doesn't show that they're right.", "quantities": [{"quantity": "adsorption energy, in eV", "methods_and_checks": ["Plane-wave PAW DFT, with one adsorbate in a periodic slab's cell. A learned potential proposed the poses, r²SCAN+rVV10 relaxed the best, and the other functionals took its lowest structure, which they relaxed again on metals and left as it was elsewhere, so another form may be lower in them. Each value is for the lowest structure found in which the adsorbate stays whole, counted from the clean slab and the free adsorbate, and is negative for binding. A member that reacted in every start, or in effect in its lowest structure, is missing. Reactions weren't searched for and no barrier was calculated, so a member with no remark on a lower product may be only metastable too. Members can also differ in their cell, as each one's coverage shows, and unlike surfaces in their slab's thickness and in how fully they're ended."], "members": [{"member": "HCOOH", "note": "0.7 per nm²; hydrogen-bonded; its class is unchecked against measurements", "r²SCAN+rVV10": -0.57, "rev-vdW-DF2": -0.49, "RPBE-D3": -0.46, "HSE06-D3": -0.54, "ωB97M-V": -0.56}, {"member": "AcOH", "note": "0.7 per nm²; hydrogen-bonded; its class is unchecked against measurements", "r²SCAN+rVV10": -0.67, "rev-vdW-DF2": -0.59, "RPBE-D3": -0.56, "HSE06-D3": -0.64, "ωB97M-V": -0.67}, {"member": "EtCOOH", "note": "0.7 per nm²; hydrogen-bonded; its class is unchecked against measurements", "r²SCAN+rVV10": -0.76, "rev-vdW-DF2": -0.65, "RPBE-D3": -0.64, "HSE06-D3": -0.72, "ωB97M-V": -0.76}, {"member": "tBuCOOH", "note": "0.7 per nm²; hydrogen-bonded; its class is unchecked against measurements", "r²SCAN+rVV10": -0.81, "rev-vdW-DF2": -0.7, "RPBE-D3": -0.69, "HSE06-D3": -0.78, "ωB97M-V": -0.83}, {"member": "CF3COOH", "note": "0.7 per nm²; hydrogen-bonded; its class is unchecked against measurements", "r²SCAN+rVV10": -0.64, "rev-vdW-DF2": -0.52, "RPBE-D3": -0.48, "HSE06-D3": -0.56, "ωB97M-V": -0.63}], "agreement": {"margin": 0.05, "all methods": {"on_each_member's_sign": {"agree": 5, "disagree": 0}, "on_each_pair's_order": {"agree": 7, "disagree": 0, "too_close_to_tell": 3}}, "rev-vdW-DF2 against r²SCAN+rVV10": {"on_each_member's_sign": {"agree": 5, "disagree": 0}, "on_each_pair's_order": {"agree": 7, "disagree": 0, "too_close_to_tell": 3}, "mean_difference": 0.1, "mean_absolute_difference_as_percent_of_the_mean_size": 14.5, "mean_absolute_difference_in_changes_between_members_as_percent_of_their_mean_size": 18.3}, "RPBE-D3 against r²SCAN+rVV10": {"on_each_member's_sign": {"agree": 5, "disagree": 0}, "on_each_pair's_order": {"agree": 7, "disagree": 0, "too_close_to_tell": 3}, "mean_difference": 0.124, "mean_absolute_difference_as_percent_of_the_mean_size": 18.0, "mean_absolute_difference_in_changes_between_members_as_percent_of_their_mean_size": 18.3}, "HSE06-D3 against r²SCAN+rVV10": {"on_each_member's_sign": {"agree": 5, "disagree": 0}, "on_each_pair's_order": {"agree": 7, "disagree": 0, "too_close_to_tell": 3}, "mean_difference": 0.042, "mean_absolute_difference_as_percent_of_the_mean_size": 6.1, "mean_absolute_difference_in_changes_between_members_as_percent_of_their_mean_size": 18.3}, "ωB97M-V against r²SCAN+rVV10": {"on_each_member's_sign": {"agree": 5, "disagree": 0}, "on_each_pair's_order": {"agree": 8, "disagree": 0, "too_close_to_tell": 2}, "mean_difference": 0.0, "mean_absolute_difference_as_percent_of_the_mean_size": 1.2, "mean_absolute_difference_in_changes_between_members_as_percent_of_their_mean_size": 11.7}}}]}